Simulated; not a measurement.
{"series": "Adsorption of ammonia and the methylamines on fluorinated α-Al₂O₃(0001), with 15.3 bridging F per nm², beyond DFT", "what_changes": "the number of methyl groups", "about": "These values are gathered from the members' own records, and the series may have further members that aren't given here. A pair of members is compared in the methods that have both. The methods disagree on it if two put it in opposite orders, each by more than any stated margin, and it's otherwise too close to tell if one is within that margin. Signs are counted likewise. A percentage is null where the mean size is within the margin. Agreement between methods doesn't show that they're right.", "quantities": [{"quantity": "adsorption energy, in eV", "methods_and_checks": ["Plane-wave PAW DFT, with one adsorbate in a periodic slab's cell. A learned potential proposed the poses, r²SCAN+rVV10 relaxed the best, and the other functionals took its lowest structure, which they relaxed again on metals and left as it was elsewhere, so another form may be lower in them. Each value is for the lowest structure found in which the adsorbate stays whole, counted from the clean slab and the free adsorbate, and is negative for binding. A member that reacted in every start, or in effect in its lowest structure, is missing. Reactions weren't searched for and no barrier was calculated, so a member with no remark on a lower product may be only metastable too. Members can also differ in their cell, as each one's coverage shows, and unlike surfaces in their slab's thickness and in how fully they're ended. The methods beyond DFT are single points on r²SCAN+rVV10's structures. The RPA takes the whole slab and PBEsol's orbitals, and rSE adds renormalised single excitations. A CCSD(T)-corrected value is RPA+rSE's on the slab, or failing that r²SCAN+rVV10's, plus CCSD(T)'s difference from it on a capped cluster."], "members": [{"member": "NH3", "note": "0.7 per nm²; no bond to the surface; in r²SCAN+rVV10 its class is unchecked against measurements; in RPA+rSE its class is unchecked against measurements", "RPA+rSE": -0.17, "RPA": -0.11, "r²SCAN+rVV10": -0.19, "rev-vdW-DF2": -0.15, "RPBE-D3": -0.13, "HSE06-D3": -0.18, "ωB97M-V": -0.2}, {"member": "MeNH2", "note": "0.7 per nm²; no bond to the surface; in r²SCAN+rVV10 its class is unchecked against measurements; in RPA+rSE its class is unchecked against measurements", "RPA+rSE": -0.25, "RPA": -0.17, "r²SCAN+rVV10": -0.28, "rev-vdW-DF2": -0.23, "RPBE-D3": -0.21, "HSE06-D3": -0.28, "ωB97M-V": -0.3}, {"member": "HNMe2", "note": "0.7 per nm²; no bond to the surface; in r²SCAN+rVV10 its class is unchecked against measurements; in RPA+rSE its class is unchecked against measurements", "RPA+rSE": -0.22, "RPA": -0.16, "r²SCAN+rVV10": -0.27, "rev-vdW-DF2": -0.23, "RPBE-D3": -0.28, "HSE06-D3": -0.3, "ωB97M-V": -0.28}], "agreement": {"margin": 0.05, "all methods": {"on_each_member's_sign": {"agree": 3, "disagree": 0}, "on_each_pair's_order": {"agree": 1, "disagree": 0, "too_close_to_tell": 2}}, "RPA against RPA+rSE": {"on_each_member's_sign": {"agree": 3, "disagree": 0}, "on_each_pair's_order": {"agree": 1, "disagree": 0, "too_close_to_tell": 2}, "mean_difference": 0.0667, "mean_absolute_difference_as_percent_of_the_mean_size": 31.2, "mean_absolute_difference_in_changes_between_members_as_percent_of_their_mean_size": 25.0}, "r²SCAN+rVV10 against RPA+rSE": {"on_each_member's_sign": {"agree": 3, "disagree": 0}, "on_each_pair's_order": {"agree": 1, "disagree": 0, "too_close_to_tell": 2}, "mean_difference": -0.0333, "mean_absolute_difference_as_percent_of_the_mean_size": 15.6, "mean_absolute_difference_in_changes_between_members_as_percent_of_their_mean_size": 37.5}, "rev-vdW-DF2 against RPA+rSE": {"on_each_member's_sign": {"agree": 3, "disagree": 0}, "on_each_pair's_order": {"agree": 1, "disagree": 0, "too_close_to_tell": 2}, "mean_difference": 0.01, "mean_absolute_difference_as_percent_of_the_mean_size": 7.8, "mean_absolute_difference_in_changes_between_members_as_percent_of_their_mean_size": 37.5}, "RPBE-D3 against RPA+rSE": {"on_each_member's_sign": {"agree": 3, "disagree": 0}, "on_each_pair's_order": {"agree": 1, "disagree": 0, "too_close_to_tell": 2}, "mean_difference": 0.00667, "mean_absolute_difference_as_percent_of_the_mean_size": 21.9, "mean_absolute_difference_in_changes_between_members_as_percent_of_their_mean_size": 125.0}, "HSE06-D3 against RPA+rSE": {"on_each_member's_sign": {"agree": 3, "disagree": 0}, "on_each_pair's_order": {"agree": 1, "disagree": 0, "too_close_to_tell": 2}, "mean_difference": -0.04, "mean_absolute_difference_as_percent_of_the_mean_size": 18.8, "mean_absolute_difference_in_changes_between_members_as_percent_of_their_mean_size": 87.5}, "ωB97M-V against RPA+rSE": {"on_each_member's_sign": {"agree": 3, "disagree": 0}, "on_each_pair's_order": {"agree": 1, "disagree": 0, "too_close_to_tell": 2}, "mean_difference": -0.0467, "mean_absolute_difference_as_percent_of_the_mean_size": 21.9, "mean_absolute_difference_in_changes_between_members_as_percent_of_their_mean_size": 37.5}}}]}